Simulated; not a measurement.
{"film": "amorphous In–Sc oxide (In:Sc = 5:1)", "defect": "one H in an oxygen vacancy", "series": "Single H atoms in oxygen vacancies in amorphous In–Sc oxide (In:Sc = 5:1), from site to site", "method": "Plane-wave PAW DFT in our DFT code, at the one k-point (¼, ¼, ¼) and at the film's own fixed lattice. r²SCAN found the structures, with the middle of a smooth cutoff at 330 eV in the searches and then at 540 eV. HSE06, DD-PBE0 and HISS are single points at those structures, at 510 eV. DD-PBE0 has 1/ε∞ = 0.246 of exact exchange, by the film's calculated ε∞, and HISS is a double range-separated hybrid. An even number of electrons was relaxed without spin, and then tested for a lower magnetic state in r²SCAN, but in the hybrids only at saddles with a narrow gap. \"HSE06, relaxed\" is no single point, but has each structure converged again in HSE06. At each charge DFT relaxed starting structures about the site, and for a full shell that stayed there a learned potential proposed more. The lowest form at the site was taken, which needn't be the lowest in the cell. Where hops were searched, it then settled, step by step, into any lower minimum that it reaches with its electrons kept, either over less than 0.2 eV or, if that minimum is no hop away, by a way no higher than its lowest hop. Values are for the settled form unless they say otherwise. Only forms with the H on metal were searched, and a hydroxyl beside trapped electrons may lie lower, as one did by 1.1 eV in r²SCAN in a cell of amorphous SnO₂. Further electrons count as the defect's if a metal within 4.2 Å of the H has a good share of them, so their trap may be a new bond beside it. Some starts at −1 moved metals, an O or the H by 1 to 3 Å to make room for one, and how fast such a form arises is unknown. The learned potential followed up only the first round of those starts, and only where that gave a new or lower form. A hop moves an O or H by over 1.5 Å to another site, or changes what an H is bonded to. It keeps any trapped electrons at every minimum and saddle on its way, and in r²SCAN has a barrier back of at least 0.15 eV. Its barrier is r²SCAN's highest saddle over the start, with no zero-point energy or correction for images. Where it has several, those within 0.1 eV of that one were tested too, and some lower ones, as where its prefactor is large. Its rate adds the waiting time over any of them that lengthens the wait by a quarter or more in some method. An untested one may still be the slowest. A rate is along that one way, and counts no time in any minimum but the start. A hop's end may fall further. A single hop may be undone, so these aren't the activation energies of diffusion. Climbing-image nudged elastic bands (NEBs) ran towards the likeliest neighbouring minima. A saddle was sought at each hump, and any that converged was relaxed down both sides, until saddles, or NEBs with no hump, joined the two ends, or a few rounds had run. The lowest hops found are given, with each sort of end in turn. Rates are from harmonic transition-state theory with quantum modes and no thermal expansion, times Skodje and Truhlar's tunnelling factor for a parabolic barrier. A prefactor is one saddle's rate divided by exp(−barrier/kT), so it includes the zero-point energy, which the barrier leaves out. Every method's rate has r²SCAN's prefactor, in which any other mode within 15 cm⁻¹ of zero counts as 15. The modes are the whole cell's, at the lower cutoff. Structures and charges are r²SCAN's. A metal counts as bonded to O and to H within 2.65 and 2.45 Å for In and 2.7 and 2.5 Å for Sc. A bond to O is broken or made if it passes that by 0.15 Å on both sides. Coordinates are in Å from the O, the vacant site, the H or the middle of two H.", "film's_making": "The film is modelled by 6 cubic and periodic cells of 150 atoms, with no surface and no hydrogen of their own. They're fully oxidised (In at +3, Sc at +3), so no cation dopes them, and they have no carriers. A learned potential cooled each from a melt, at 30 K/ps from 1,900 to 700 K, at no pressure. Its cations began mixed at random, and cells so small can't show whether they would separate. 2 more of this film's cells were dropped for beginning to crystallise. r²SCAN relaxed the cells to zero pressure, though a cube keeps a shear stress, mostly of 1 to 2 GPa, and aged them: it put a vacancy (neutral, and +2) or a proton at each O, or a hydride beside each metal atom, relaxed, undid that and relaxed again, and kept forms that were over 0.04 eV lower with no O–O or metal–metal bond. A wider search can still find lower ones. A sputtered or ALD film isn't made so, and its structure may differ.", "known_errors": "A random sample of defects was repeated, across some tens of amorphous oxides of In or Sn with various other cations. At the same structures, 55 r²SCAN barriers differed in VASP by 0.04 eV (root mean square; 5% of their mean). Against the RPA at the same structures, 227 barriers differed by 14% of their mean in r²SCAN, 8% in HSE06, 7% in DD-PBE0 and 18% in HISS (root mean squares). On average r²SCAN's were 7% lower, and HISS's 7% higher. The following tests are of the same methods in amorphous In–Ga–Zn oxides, and not in this film. At 34 sites r²SCAN's search was repeated with twice the effort and another seed. Of their 50 lowest barriers, 37 stayed within 0.05 eV. The rest moved by a median of 24%, and three several-fold, mostly as the defect began in another form. At the full cutoff and with opposite finite differences, 12 hops' r²SCAN prefactors moved by 0.08 of a decade (root mean square; 20%), but the harmonic approximation itself wasn't tested. Converged again in cells eight times as large, in r²SCAN at the lower cutoff, 61 barriers moved by 0.10 eV (root mean square; 12% of their mean), and most where the defect rearranges the film widely. Nine more had saddles whose filled level lay over r²SCAN's conduction edge or within 0.3 eV of it, and at least four of those ionised. Even with their electrons kept at the defect, the nine fell by 25% on average (17% in HSE06 at those structures), and two by over 75%.", "lab_check": "Nothing that this method gives for defects in this film has been checked against measurements. Against six measured amorphous oxides with Sn or Mg, HSE06's gaps were on average 31% too narrow, and HISS's and DD-PBE0's 12 and 15% off (root mean squares). What follows is of the same method in oxides of In, Ga and Zn alone. We found no measured barrier or rate that is known to be this defect's, so these values are unchecked. Models of films' anneals and transistors' drift that were built on like calculations have missed their tests against measurements.", "cell": {"atoms": "In50 Sc10 O90", "side_Å": 12.53, "film's_density_g/cm³": 6.45}, "site": "cell 6, site 117 (In3Sc), an O that was chosen at random, apart from its cell's others", "charges": [{"charge": "+1", "start": {"vacant_O_site_in_the_perfect_film": {"its_metals_(and_how_many_O_each_has)": "Sc at 2.09 Å (6 O), In at 2.19 Å (6 O), In at 2.28 Å (6 O), In at 2.46 Å (5 O)", "Bader_charge_e": -1.36, "electron's_potential_energy_over_the_mean_at_O_eV": -0.11}, "hydrogen_is": "H on metal", "hydrogen": [{"nearest_O_Å": 2.507, "its_metals": "In at 1.90 Å (5 O), Sc at 2.19 Å (5 O), In at 2.31 Å (5 O)", "Bader_charge_e": -0.53}]}, "search": "50 relaxations at neighbouring places, 26 NEBs and 31 saddles", "ionising": "It can give electrons to the conduction band, as it becomes a hydroxyl. In r²SCAN the lowest such way found has its top 1.27 eV over the start. That is only an upper bound, and has no rate, since the band lies well over its true edge at this k-point.", "hops": [{"hop": "H moves among the metals", "saddles_on_the_way": 2, "H_moves_Å": [3.14], "film's_change": {"furthest_move": "O by 1.58 Å", "move_over_0.5_Å": "4 O and 1 Sc", "bonds_broken": "5 In–O and 3 Sc–O", "bonds_made": "3 In–O and 2 Sc–O"}, "saddle": {"its_unstable_mode_moves_most": "H", "hydrogen": [{"nearest_O_Å": 2.262, "its_metals": "In at 1.72 Å (5 O), In at 2.07 Å (4 O)", "Bader_charge_e": -0.37}], "atoms_within_3.5_Å_of_the_moving_H_xyz": "H 0.00 0.00 0.00; In 0.91 0.98 -1.09; In -1.94 -0.31 0.65; O -0.95 -2.04 -0.22; O 1.12 1.39 1.50; In 1.18 -2.16 0.31; O 1.18 -1.34 -1.76; O -1.71 1.75 0.65; O -1.93 0.26 -1.99; Sc -0.93 -1.58 -2.35; O -1.52 -0.33 2.72; Sc -0.57 2.24 2.26; O 3.10 0.73 -0.87; Sc 2.95 0.78 1.41; O 0.81 -2.29 2.42; O 3.05 -1.31 0.94; O 1.43 3.04 -0.86", "imaginary_wavenumber_cm⁻¹": 82}, "end": {"hydrogen_is": "H on metal", "hydrogen": [{"nearest_O_Å": 2.396, "its_metals": "In at 1.79 Å (5 O), Sc at 2.21 Å (5 O)", "Bader_charge_e": -0.45}]}, "end_over_the_start_eV": {"r²SCAN": 0.0, "HSE06": -0.16, "DD-PBE0": -0.16, "HISS": -0.31}, "barrier_eV": {"r²SCAN": 0.71, "HSE06": 0.62, "DD-PBE0": 0.62, "HISS": 0.59, "HSE06, relaxed": 0.61}, "barrier's_range_across_methods": {"eV": 0.12, "percent_of_their_mean": 19}, "zero-point_change_eV": 0.0, "rates": {"100 °C": {"prefactor_THz": 44.0, "log10_of_the_rate_per_second": {"r²SCAN": 4.0, "HSE06": 5.3, "DD-PBE0": 5.2, "HISS": 5.7, "HSE06, relaxed": 5.4}, "range_in_decades": 1.7, "H's_rate_over_D's": 0.9}, "250 °C": {"prefactor_THz": 55.0, "log10_of_the_rate_per_second": {"r²SCAN": 6.9, "HSE06": 7.8, "DD-PBE0": 7.7, "HISS": 8.1, "HSE06, relaxed": 7.9}, "range_in_decades": 1.2, "H's_rate_over_D's": 0.9}, "400 °C": {"prefactor_THz": 62.0, "log10_of_the_rate_per_second": {"r²SCAN": 8.5, "HSE06": 9.2, "DD-PBE0": 9.1, "HISS": 9.4, "HSE06, relaxed": 9.2}, "range_in_decades": 0.9, "H's_rate_over_D's": 0.9}}, "notes": ["At the end, relaxing in HSE06 led to another structure, with a move of 0.7 Å, so that has no value."]}, {"hop": "from H on metal to a hydroxyl", "saddles_on_the_way": 2, "H_moves_Å": [2.61], "film's_change": {"furthest_move": "O by 0.89 Å", "move_over_0.5_Å": "8 O, 1 Sc and 3 In", "bonds_broken": "4 In–O and 2 Sc–O", "bonds_made": "3 In–O and 1 Sc–O"}, "saddle": {"its_unstable_mode_moves_most": "H", "hydrogen": [{"nearest_O_Å": 1.338, "next_O_Å": 2.62, "between_those_O_Å": 2.81, "nearest_O's_metals": "Sc at 2.11 Å (5 O), In at 2.12 Å (4 O), In at 2.19 Å (4 O)", "its_metals": "In at 2.03 Å (5 O), Sc at 2.42 Å (5 O)", "Bader_charge_e": -0.05}], "atoms_within_3.5_Å_of_the_moving_H_xyz": "H 0.00 0.00 0.00; O -1.22 0.45 0.31; In 1.05 -0.07 -1.74; Sc -0.31 1.32 2.00; In -1.87 -1.55 0.54; O -1.03 -0.40 -2.37; O 1.70 1.93 -1.38; O 1.76 1.54 1.83; Sc 2.84 -0.02 0.86; O -0.76 -2.90 -0.64; In -2.59 1.57 -0.99; O -1.29 -1.64 2.48; In 1.37 -2.98 -0.14; O 1.39 -2.28 -2.20; O -0.28 3.18 1.41", "imaginary_wavenumber_cm⁻¹": 1391}, "end": {"hydrogen_is": "a hydroxyl", "hydrogen": [{"nearest_O_Å": 1.028, "next_O_Å": 1.55, "between_those_O_Å": 2.56, "nearest_O's_metals": "In at 2.16 Å (4 O), Sc at 2.27 Å (5 O), In at 2.33 Å (5 O)", "Bader_charge_e": 0.61}], "trapped_electrons": {"of_the_highest_filled_level": "In with 5 O has 15% (and gains 0.60 e), Sc with 5 O has 10% (and gains 0.10 e), In with 5 O has 8% (and gains 0.25 e)", "closest_of_those_metals": "In–Sc at 3.13 Å, against 3.18 in the perfect film"}}, "end_over_the_start_eV": {"r²SCAN": 1.0, "HSE06": 0.89, "DD-PBE0": 0.93, "HISS": 1.14, "HSE06, relaxed": 0.88}, "barrier_eV": {"r²SCAN": 1.89, "HSE06": 1.81, "DD-PBE0": 1.83, "HISS": 1.97, "HSE06, relaxed": 1.81}, "barrier's_range_across_methods": {"eV": 0.16, "percent_of_their_mean": 9}, "zero-point_change_eV": -0.05, "rates": {"100 °C": {"prefactor_THz": 1700.0, "log10_of_the_rate_per_second": {"r²SCAN": -10.3, "HSE06": -9.2, "DD-PBE0": -9.5, "HISS": -11.4, "HSE06, relaxed": -9.2}, "range_in_decades": 2.2, "H's_rate_over_D's": 5.0}, "250 °C": {"prefactor_THz": 480.0, "log10_of_the_rate_per_second": {"r²SCAN": -3.5, "HSE06": -2.7, "DD-PBE0": -3.0, "HISS": -4.3, "HSE06, relaxed": -2.7}, "range_in_decades": 1.6, "H's_rate_over_D's": 2.3}, "400 °C": {"prefactor_THz": 330.0, "log10_of_the_rate_per_second": {"r²SCAN": 0.4, "HSE06": 1.0, "DD-PBE0": 0.8, "HISS": -0.2, "HSE06, relaxed": 1.0}, "range_in_decades": 1.2, "H's_rate_over_D's": 1.8}}, "notes": ["At the end, in r²SCAN, the highest filled level lies over the conduction edge or within 0.3 eV of it, so in a larger cell the band may take its electrons."]}, {"hop": "from H on metal to a hydroxyl", "saddles_on_the_way": 2, "H_moves_Å": [1.22], "film's_change": {"furthest_move": "O by 0.94 Å", "move_over_0.5_Å": "8 O, 1 Sc and 3 In", "bonds_broken": "5 In–O and 2 Sc–O", "bonds_made": "3 In–O"}, "saddle": {"its_unstable_mode_moves_most": "H", "hydrogen": [{"nearest_O_Å": 1.328, "next_O_Å": 2.76, "between_those_O_Å": 2.64, "nearest_O's_metals": "In at 2.14 Å (5 O), In at 2.17 Å (5 O), Sc at 2.25 Å (6 O)", "its_metals": "In at 2.17 Å (5 O), Sc at 2.38 Å (5 O), In at 2.43 Å (5 O)", "Bader_charge_e": -0.09}], "atoms_within_3.5_Å_of_the_moving_H_xyz": "H 0.00 0.00 0.00; O -0.82 -0.24 1.02; In 0.42 0.61 -2.04; Sc 2.23 0.67 0.50; In -2.34 -0.41 -0.53; In 0.73 -2.29 -0.52; Sc -1.04 1.96 1.44; O -2.23 1.61 -0.21; O -1.35 -2.23 -1.11; O 1.09 2.22 1.41; In 0.12 -1.07 2.76; O 2.62 -1.49 0.14; O -1.67 0.14 -2.66; O 2.07 -0.24 2.39; O 0.80 -1.62 -2.62; O 0.40 -2.83 1.59; O 1.05 2.62 -1.75; O 2.81 0.41 -1.76", "imaginary_wavenumber_cm⁻¹": 1329}, "end": {"hydrogen_is": "a hydroxyl", "hydrogen": [{"nearest_O_Å": 1.0, "next_O_Å": 2.72, "between_those_O_Å": 3.01, "nearest_O's_metals": "In at 2.20 Å (5 O), In at 2.24 Å (5 O), Sc at 2.32 Å (6 O)", "Bader_charge_e": 0.42}], "trapped_electrons": {"of_the_highest_filled_level": "In with 5 O has 17% (and gains 0.70 e), Sc with 5 O has 7% (and gains 0.08 e)", "closest_of_those_metals": "In–Sc at 3.12 Å, against 3.18 in the perfect film"}}, "end_over_the_start_eV": {"r²SCAN": 1.66, "HSE06": 1.5, "DD-PBE0": 1.53, "HISS": 1.7, "HSE06, relaxed": 1.49}, "barrier_eV": {"r²SCAN": 2.0, "HSE06": 1.93, "DD-PBE0": 1.96, "HISS": 2.13, "HSE06, relaxed": 1.94}, "barrier's_range_across_methods": {"eV": 0.2, "percent_of_their_mean": 10}, "zero-point_change_eV": -0.05, "rates": {"100 °C": {"prefactor_THz": 240.0, "log10_of_the_rate_per_second": {"r²SCAN": -12.6, "HSE06": -11.7, "DD-PBE0": -12.1, "HISS": -14.4, "HSE06, relaxed": -11.8}, "range_in_decades": 2.7, "H's_rate_over_D's": 3.7}, "250 °C": {"prefactor_THz": 94.0, "log10_of_the_rate_per_second": {"r²SCAN": -5.3, "HSE06": -4.6, "DD-PBE0": -4.9, "HISS": -6.6, "HSE06, relaxed": -4.7}, "range_in_decades": 1.9, "H's_rate_over_D's": 2.2}, "400 °C": {"prefactor_THz": 67.0, "log10_of_the_rate_per_second": {"r²SCAN": -1.1, "HSE06": -0.6, "DD-PBE0": -0.8, "HISS": -2.2, "HSE06, relaxed": -0.7}, "range_in_decades": 1.5, "H's_rate_over_D's": 1.8}}}]}], "note_on_the_runs": "A run of rough relaxations has up to four, with the time of all and the steps of the longest.", "run_times": ["rough r²SCAN relaxations of a search, in our DFT code, 18 runs (150 atoms): 388 to 1,613 s each on 4 vCPUs (AMD EPYC, Intel Xeon).", "rough r²SCAN bands, with their saddles and descents, in our DFT code, 26 runs (150 atoms): 186 to 7,803 s each on 4 vCPUs (AMD EPYC, Intel Xeon).", "r²SCAN saddle search and single point, in our DFT code, 4 runs (150 atoms): 227 to 937 s each on 8 vCPUs (AMD EPYC, Intel Xeon).", "single points in HSE06, DD-PBE0, HISS, with the search for lower states, in our DFT code, 6 runs (150 atoms): 45 to 134 s each on one H100.", "HSE06 saddle search and single point, in our DFT code, 3 runs (150 atoms): 32 to 35 s each on one H100.", "r²SCAN relaxation and single point, in our DFT code, 3 runs (150 atoms): 587 to 1,111 s each on 8 vCPUs (Intel Xeon).", "HSE06 relaxation and single point, in our DFT code, 3 runs (150 atoms): 27 to 30 s each on one H100.", "the whole cell's rough r²SCAN force constants, by finite differences, in our DFT code, 4 runs (150 atoms): 157 to 177 s each on one H100."]}